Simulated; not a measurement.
{"material": "P2₁/m HfS₃(001) on R-3c Al₂O₃(01-12)", "family": "junctions of semiconductors and insulators", "design": {"substrate": "Al2O3", "film": "HfS3", "fit": 1}, "method": "One abrupt interface between two stoichiometric slabs in vacuum, at 0 K, with the film strained to the substrate. Indices are on the axes of each space group's standard setting. Each crystal was relaxed beforehand in r²SCAN+rVV10 in VASP. The learned potential PET-MAD ranked its faces and endings, and with D3 chose the arrangement, and but for magnetic metals and some other magnets set the film's thinning and inner displacements and each slab's far face, which DFT holds as they are. r²SCAN+rVV10 in our DFT code (PAW, 480 eV, dipole correction) relaxed up to 6 Å on each side of the interface, and the same atoms of each slab alone, for up to three pairs of endings. The values are those of the pair with the highest work of separation less the cost of its two cuts, which is the potential's less what the bare slabs gain in DFT. Band edges are those of the unstrained bulk crystals in HSE06, plus any spin–orbit shift from r²SCAN in VASP, lined up by the atoms' potentials in each slab's middle, and followed to the interface along any field there.", "check_against_measurements": {"summary": "The valence offsets were compared with published measurements on 103 pairs, whatever face was measured, and the conduction offsets on 40, many of them derived from measured gaps. They were 0.91 and 0.93 eV off (root mean square). Half of the valence offsets were within 0.38 eV, but 19 missed by over 1 eV, and the worst by 3.9 eV. Sorted afterwards, those with a face that is said to be made neutral by a partly filled plane, or with a warning of a field, did no better than predicting no change, and those with a gap of over 6 eV were about 1.2 eV off. The work and the dipole are unchecked. About a fifth of the library was added after this comparison: most of its magnets, ordered alloys and semimetals, every crystal of over 24 atoms, and those with Pr, Nd or a noble gas.", "properties": {"valence offset": {"bar": "missed, with a mean error in a change of 0.92 eV, against a bar of 0.35 and 1.76 for predicting no change", "least_change_taken_as_resolved": "0.95 eV"}, "conduction offset": {"bar": "missed, with a mean error in a change of 0.70 eV, against a bar of 0.35 and 1.42 for predicting no change", "least_change_taken_as_resolved": "0.95 eV"}}}, "known_limit": "Our DFT code often warns that a k-mesh, which is shifted off Γ, lacks the crystal's symmetry. For 107 bulk crystals with that warning, the HSE06 gaps were within 0.1 eV of VASP's. Its effect on the slabs is untested.", "warnings": ["Nothing tests how far the two crystals would react in time, or whether this interface could be grown. Other faces, endings or oxygen contents can give very different values."], "substrate": {"formula": "Al2O3", "space_group": "R-3c", "lattice_lengths_A": [4.749, 4.749, 12.952], "face": "(01-12)", "cells_in_the_ending": 1, "outer_planes_before_relaxing": "O₂, Al₂ at 0.4 Å, O₂ at 1.1 Å, Al₂ at 1.8 Å", "on_the_relaxed_bare_face": "each element's outermost atom lies at a depth of 0.0 Å for O and 0.4 Å for Al", "hse06_gap_eV": 8.2, "r2scan_rvv10_gap_without_spin_orbit_coupling_eV": 7.18, "spin_orbit_coupling_included": false, "bare_ionisation_energy_eV": 8.26, "bare_electron_affinity_eV": 0.06}, "film": {"formula": "HfS3", "space_group": "P2_1/m", "lattice_lengths_A": [5.096, 3.591, 8.996], "face": "(001)", "cells_in_the_ending": 1, "outer_planes_before_relaxing": "S₂, Hf at 1.6 Å, S at 2.5 Å", "on_the_relaxed_bare_face": "each element's outermost atom lies at a depth of 0.0 Å for S and 1.6 Å for Hf", "note": "The lattice lengths are the unstrained crystal's, and the bare levels the strained film's.", "hse06_gap_eV": 1.94, "r2scan_rvv10_gap_without_spin_orbit_coupling_eV": 1.41, "spin_orbit_coupling_included": true, "bare_ionisation_energy_eV": 6.52, "bare_electron_affinity_eV": 4.58}, "fit": "4 cells of HfS₃(001) on 3 of Al₂O₃(01-12), with [100] along [01-1-1], in 72.9 Å² and 246 atoms; the film is strained by +0.4% and −0.8% in the plane and +0.5% along its normal", "values": {"valence_offset_eV": 1.25, "conduction_offset_eV": -5.01, "work_of_separation_J_per_m2": 0.4, "shortest_distance_across_A": 2.91, "interface_dipole_eV": -0.49, "alignment": "straddling (type I), with the lower conduction edge in HfS₃ and the higher valence edge in HfS₃"}, "standard_errors": {}, "definitions": {"valence_offset_eV": "The film's valence edge less the substrate's.", "conduction_offset_eV": "The film's conduction edge less the substrate's.", "work_of_separation_J_per_m2": "The energy to part the interface into two relaxed slabs, with the film still strained.", "shortest_distance_across_A": "The shortest distance between an atom of the substrate and one of the film.", "interface_dipole_eV": "How far joining raises the film's levels against the substrate's, from where a common vacuum level puts them."}, "search": ["the learned potential PET-MAD, with D3's dispersion, relaxed 32 placings, and has a work of separation of 0.47 J/m² for this one", "Al₂O₃ ends, before relaxing and in one cell of its face, in O₂, Al₂ at 0.4 Å, O₂ at 1.1 Å, Al₂ at 1.8 Å", "HfS₃ ends, before relaxing and in one cell of its face, in S₂, Hf at 1.6 Å, S at 2.5 Å"], "other_endings": [], "bonding": "shortest distance across 2.91 Å (S–O, the film's atom first); contacts within 1.17 times their covalent radii and 0.7 Å of both atoms' shortest: none", "structure": {"cell_A": [[0.0, 5.115, 0.0], [-14.247, 0.0, 0.0], [0.0, 0.0, 56.0]], "symbols": "O O Al Al O O Al Al O O O O Al Al O O Al Al O O O O Al Al O O Al Al O O O O Al Al O O Al Al O O O O Al Al O O Al Al O O O O Al Al O O Al Al O O O O Al Al O O Al Al O O O O Al Al O O Al Al O O O O Al Al O O Al Al O O O O Al Al O O Al Al O O O O Al Al O O Al Al O O O O Al Al O O Al Al O O O O Al Al O O Al Al O O O O Al Al O O Al Al O O O O Al Al O O Al Al O O S S Hf S S Hf S S S S Hf S S Hf S S S S Hf S S Hf S S S S Hf S S Hf S S S S Hf S S Hf S S S S Hf S S Hf S S S S Hf S S Hf S S S S Hf S S Hf S S S S Hf S S Hf S S S S Hf S S Hf S S S S Hf S S Hf S S S S Hf S S Hf S S", "substrate_atoms": 150, "positions_from_the_learned_potential_A": [[-6.36, 1.02, 6.87], [-5.51, 3.57, 6.87], [-4.88, 0.12, 7.28], [-6.99, 2.68, 7.28], [-8.05, 4.15, 7.78], [-8.57, 1.6, 7.78], [-7.14, 0.47, 8.56], [-9.48, 3.03, 8.56], [-5.48, 4.85, 9.01], [-6.39, 2.29, 9.01], [-8.76, 3.12, 10.28], [-7.86, 0.56, 10.28], [-7.12, 2.35, 10.67], [-4.75, 4.91, 10.67], [-5.67, 1.23, 11.38], [-6.2, 3.79, 11.38], [-9.5, 2.68, 12.08], [-7.12, 0.12, 12.08], [-7.85, 1.91, 12.44], [-8.77, 4.47, 12.44], [-6.4, 0.21, 13.78], [-5.48, 2.76, 13.78], [-4.75, 4.55, 14.14], [-7.12, 2.0, 14.14], [-8.04, 3.44, 14.85], [-8.58, 0.88, 14.85], [-7.12, 4.88, 15.56], [-9.5, 2.32, 15.56], [-5.48, 4.11, 15.91], [-6.4, 1.56, 15.91], [-8.77, 2.41, 17.26], [-7.85, 4.97, 17.26], [-7.12, 1.64, 17.61], [-4.75, 4.2, 17.61], [-5.67, 0.53, 18.29], [-6.21, 3.09, 18.29], [-9.5, 1.96, 19.02], [-7.12, 4.52, 19.03], [-7.85, 1.2, 19.41], [-8.76, 3.76, 19.4], [-6.4, 4.57, 20.69], [-5.48, 2.02, 20.67], [-4.74, 3.84, 21.12], [-7.12, 1.28, 21.15], [-8.05, 2.72, 21.92], [-8.56, 0.17, 21.93], [-6.98, 4.19, 22.5], [-9.63, 1.64, 22.4], [-5.48, 3.3, 22.79], [-6.32, 0.75, 22.8], [-1.61, 1.02, 6.87], [-0.77, 3.57, 6.87], [-0.13, 0.12, 7.28], [-2.24, 2.68, 7.28], [-3.3, 4.15, 7.78], [-3.82, 1.6, 7.78], [-2.39, 0.47, 8.56], [-4.73, 3.03, 8.56], [-0.73, 4.85, 9.01], [-1.64, 2.29, 9.01], [-4.01, 3.12, 10.28], [-3.11, 0.56, 10.28], [-2.37, 2.35, 10.67], [-0.0, 4.91, 10.67], [-0.92, 1.23, 11.38], [-1.45, 3.79, 11.38], [-4.75, 2.68, 12.08], [-2.37, 0.12, 12.08], [-3.1, 1.91, 12.44], [-4.02, 4.47, 12.44], [-1.65, 0.21, 13.78], [-0.73, 2.76, 13.78], [-0.0, 4.55, 14.14], [-2.37, 2.0, 14.14], [-3.29, 3.44, 14.85], [-3.83, 0.88, 14.85], [-2.37, 4.88, 15.56], [-4.75, 2.32, 15.56], [-0.73, 4.11, 15.91], [-1.65, 1.56, 15.91], [-4.02, 2.41, 17.26], [-3.1, 4.97, 17.26], [-2.37, 1.64, 17.61], [-0.0, 4.2, 17.61], [-0.92, 0.53, 18.29], [-1.46, 3.09, 18.29], [-4.75, 1.97, 19.02], [-2.38, 4.53, 19.03], [-3.1, 1.21, 19.39], [-4.02, 3.76, 19.39], [-1.66, 4.59, 20.68], [-0.72, 2.02, 20.69], [-0.02, 3.84, 21.14], [-2.36, 1.28, 21.13], [-3.29, 2.71, 21.87], [-3.81, 0.16, 21.89], [-2.29, 4.21, 22.48], [-4.83, 1.64, 22.41], [-0.79, 3.32, 22.79], [-1.61, 0.75, 22.82], [-11.11, 1.02, 6.87], [-10.26, 3.57, 6.87], [-9.63, 0.12, 7.28], [-11.74, 2.68, 7.28], [-12.8, 4.15, 7.78], [-13.32, 1.6, 7.78], [-11.89, 0.47, 8.56], [-14.23, 3.03, 8.56], [-10.23, 4.85, 9.01], [-11.14, 2.29, 9.01], [-13.51, 3.12, 10.28], [-12.61, 0.56, 10.28], [-11.87, 2.35, 10.67], [-9.5, 4.91, 10.67], [-10.42, 1.23, 11.38], [-10.95, 3.79, 11.38], [-14.25, 2.68, 12.08], [-11.87, 0.12, 12.08], [-12.6, 1.91, 12.44], [-13.52, 4.47, 12.44], [-11.15, 0.21, 13.78], [-10.23, 2.76, 13.78], [-9.5, 4.55, 14.14], [-11.87, 2.0, 14.14], [-12.79, 3.44, 14.85], [-13.33, 0.88, 14.85], [-11.87, 4.88, 15.56], [-14.25, 2.32, 15.56], [-10.23, 4.11, 15.91], [-11.15, 1.56, 15.91], [-13.52, 2.41, 17.26], [-12.6, 4.97, 17.26], [-11.87, 1.64, 17.61], [-9.5, 4.2, 17.61], [-10.42, 0.53, 18.28], [-10.95, 3.09, 18.29], [-0.0, 1.97, 19.03], [-11.88, 4.52, 19.02], [-12.6, 1.21, 19.39], [-13.52, 3.76, 19.4], [-11.13, 4.58, 20.66], [-10.23, 2.01, 20.66], [-9.47, 3.85, 21.13], [-11.9, 1.3, 21.12], [-12.81, 2.73, 21.9], [-13.33, 0.17, 21.89], [-11.76, 4.21, 22.37], [-0.12, 1.65, 22.49], [-10.27, 3.32, 22.75], [-11.12, 0.75, 22.78], [-1.51, 2.14, 49.13], [-1.52, 4.21, 49.12], [-3.29, 3.17, 47.57], [-3.29, 0.62, 46.67], [-1.51, 3.17, 45.71], [-1.51, 0.61, 44.82], [-3.29, 4.68, 43.27], [-3.29, 1.64, 43.25], [-1.51, 3.32, 40.19], [-1.51, 0.28, 40.17], [-3.29, 4.35, 38.62], [-3.29, 1.8, 37.72], [-1.51, 4.35, 36.76], [-1.51, 1.8, 35.86], [-3.29, 0.75, 34.31], [-3.29, 2.83, 34.29], [-1.51, 4.51, 31.23], [-1.51, 1.47, 31.21], [-3.29, 0.42, 29.66], [-3.29, 2.99, 28.7], [-1.51, 0.4, 27.77], [-1.5, 2.94, 26.85], [-3.4, 1.91, 25.32], [-3.19, 3.96, 25.15], [-5.07, 2.14, 49.13], [-5.08, 4.21, 49.12], [-6.86, 3.17, 47.57], [-6.86, 0.62, 46.67], [-5.07, 3.17, 45.71], [-5.07, 0.61, 44.82], [-6.85, 4.68, 43.27], [-6.85, 1.64, 43.25], [-5.07, 3.32, 40.19], [-5.07, 0.28, 40.17], [-6.85, 4.35, 38.62], [-6.85, 1.8, 37.72], [-5.07, 4.35, 36.76], [-5.07, 1.8, 35.86], [-6.85, 0.75, 34.31], [-6.85, 2.83, 34.29], [-5.07, 4.51, 31.23], [-5.07, 1.47, 31.21], [-6.85, 0.42, 29.66], [-6.8, 3.0, 28.78], [-5.07, 0.45, 27.77], [-5.09, 3.05, 26.85], [-6.9, 1.92, 25.5], [-7.01, 3.97, 25.24], [-8.63, 2.14, 49.13], [-8.64, 4.21, 49.12], [-10.42, 3.17, 47.57], [-10.42, 0.62, 46.67], [-8.64, 3.17, 45.71], [-8.63, 0.61, 44.82], [-10.42, 4.68, 43.27], [-10.42, 1.64, 43.25], [-8.63, 3.32, 40.19], [-8.64, 0.28, 40.17], [-10.42, 4.35, 38.62], [-10.42, 1.8, 37.72], [-8.63, 4.35, 36.76], [-8.63, 1.8, 35.86], [-10.42, 0.75, 34.31], [-10.42, 2.83, 34.29], [-8.63, 4.51, 31.23], [-8.64, 1.47, 31.21], [-10.42, 0.42, 29.66], [-10.43, 2.97, 28.83], [-8.63, 0.44, 27.84], [-8.65, 3.01, 27.01], [-10.32, 1.99, 25.43], [-10.46, 4.05, 25.53], [-12.19, 2.14, 49.13], [-12.2, 4.21, 49.12], [-13.98, 3.17, 47.57], [-13.98, 0.62, 46.67], [-12.2, 3.17, 45.71], [-12.2, 0.61, 44.82], [-13.98, 4.68, 43.27], [-13.98, 1.64, 43.25], [-12.2, 3.32, 40.19], [-12.2, 0.28, 40.17], [-13.98, 4.35, 38.62], [-13.98, 1.8, 37.72], [-12.2, 4.35, 36.76], [-12.2, 1.8, 35.86], [-13.98, 0.75, 34.31], [-13.98, 2.83, 34.29], [-12.2, 4.51, 31.23], [-12.2, 1.47, 31.21], [-13.98, 0.42, 29.66], [-14.01, 2.96, 28.76], [-12.2, 0.4, 27.82], [-12.18, 2.93, 26.97], [-13.93, 1.94, 25.25], [-13.89, 4.01, 25.42]], "relaxed_positions_A": [[-6.36, 1.02, 6.87], [-5.51, 3.57, 6.87], [-4.88, 0.12, 7.28], [-6.99, 2.68, 7.28], [-8.05, 4.15, 7.78], [-8.57, 1.6, 7.78], [-7.14, 0.47, 8.56], [-9.48, 3.03, 8.56], [-5.48, 4.85, 9.01], [-6.39, 2.29, 9.01], [-8.76, 3.12, 10.28], [-7.86, 0.56, 10.28], [-7.12, 2.35, 10.67], [-4.75, 4.91, 10.67], [-5.67, 1.23, 11.38], [-6.2, 3.79, 11.38], [-9.5, 2.68, 12.08], [-7.12, 0.12, 12.08], [-7.85, 1.91, 12.44], [-8.77, 4.47, 12.44], [-6.4, 0.21, 13.78], [-5.48, 2.76, 13.78], [-4.75, 4.55, 14.14], [-7.12, 2.0, 14.14], [-8.04, 3.44, 14.85], [-8.58, 0.88, 14.85], [-7.12, 4.88, 15.56], [-9.5, 2.32, 15.56], [-5.48, 4.11, 15.91], [-6.4, 1.56, 15.91], [-8.77, 2.41, 17.26], [-7.85, 4.97, 17.26], [-7.12, 1.64, 17.61], [-4.75, 4.2, 17.61], [-5.67, 0.53, 18.31], [-6.2, 3.08, 18.3], [-9.5, 1.96, 19.01], [-7.12, 4.52, 19.02], [-7.86, 1.2, 19.41], [-8.76, 3.76, 19.41], [-6.4, 4.57, 20.69], [-5.48, 2.02, 20.68], [-4.74, 3.84, 21.12], [-7.13, 1.28, 21.14], [-8.05, 2.71, 21.91], [-8.56, 0.16, 21.92], [-6.99, 4.19, 22.45], [-9.63, 1.63, 22.4], [-5.49, 3.3, 22.81], [-6.33, 0.75, 22.81], [-1.61, 1.02, 6.87], [-0.77, 3.57, 6.87], [-0.13, 0.12, 7.28], [-2.24, 2.68, 7.28], [-3.3, 4.15, 7.78], [-3.82, 1.6, 7.78], [-2.39, 0.47, 8.56], [-4.73, 3.03, 8.56], [-0.73, 4.85, 9.01], [-1.64, 2.29, 9.01], [-4.01, 3.12, 10.28], [-3.11, 0.56, 10.28], [-2.37, 2.35, 10.67], [-0.0, 4.91, 10.67], [-0.92, 1.23, 11.38], [-1.45, 3.79, 11.38], [-4.75, 2.68, 12.08], [-2.37, 0.12, 12.08], [-3.1, 1.91, 12.44], [-4.02, 4.47, 12.44], [-1.65, 0.21, 13.78], [-0.73, 2.76, 13.78], [0.0, 4.55, 14.14], [-2.37, 2.0, 14.14], [-3.29, 3.44, 14.85], [-3.83, 0.88, 14.85], [-2.37, 4.88, 15.56], [-4.75, 2.32, 15.56], [-0.73, 4.11, 15.91], [-1.65, 1.56, 15.91], [-4.02, 2.41, 17.26], [-3.1, 4.97, 17.26], [-2.37, 1.64, 17.61], [0.0, 4.2, 17.61], [-0.92, 0.53, 18.31], [-1.45, 3.08, 18.31], [-4.75, 1.97, 19.02], [-2.38, 4.53, 19.02], [-3.11, 1.2, 19.41], [-4.02, 3.76, 19.4], [-1.65, 4.58, 20.69], [-0.72, 2.02, 20.69], [-0.01, 3.84, 21.13], [-2.37, 1.28, 21.13], [-3.3, 2.71, 21.89], [-3.82, 0.16, 21.89], [-2.27, 4.2, 22.45], [-4.85, 1.64, 22.41], [-0.78, 3.31, 22.81], [-1.61, 0.75, 22.83], [-11.11, 1.02, 6.87], [-10.26, 3.57, 6.87], [-9.63, 0.12, 7.28], [-11.74, 2.68, 7.28], [-12.8, 4.15, 7.78], [-13.32, 1.6, 7.78], [-11.89, 0.47, 8.56], [-14.23, 3.03, 8.56], [-10.23, 4.85, 9.01], [-11.14, 2.29, 9.01], [-13.51, 3.12, 10.28], [-12.61, 0.56, 10.28], [-11.87, 2.35, 10.67], [-9.5, 4.91, 10.67], [-10.42, 1.23, 11.38], [-10.95, 3.79, 11.38], [-14.25, 2.68, 12.08], [-11.87, 0.12, 12.08], [-12.6, 1.91, 12.44], [-13.52, 4.47, 12.44], [-11.15, 0.21, 13.78], [-10.23, 2.76, 13.78], [-9.5, 4.55, 14.14], [-11.87, 2.0, 14.14], [-12.79, 3.44, 14.85], [-13.33, 0.88, 14.85], [-11.87, 4.88, 15.56], [-14.25, 2.32, 15.56], [-10.23, 4.11, 15.91], [-11.15, 1.56, 15.91], [-13.52, 2.41, 17.26], [-12.6, 4.97, 17.26], [-11.87, 1.64, 17.61], [-9.5, 4.2, 17.61], [-10.42, 0.53, 18.3], [-10.95, 3.08, 18.3], [-0.0, 1.97, 19.02], [-11.88, 4.52, 19.01], [-12.61, 1.2, 19.41], [-13.52, 3.76, 19.41], [-11.14, 4.58, 20.67], [-10.23, 2.01, 20.68], [-9.48, 3.84, 21.13], [-11.9, 1.29, 21.12], [-12.81, 2.72, 21.91], [-13.32, 0.16, 21.9], [-11.76, 4.2, 22.39], [-0.12, 1.64, 22.45], [-10.27, 3.31, 22.78], [-11.12, 0.75, 22.8], [-1.51, 2.15, 49.27], [-1.52, 4.23, 49.26], [-3.3, 3.19, 47.7], [-3.3, 0.63, 46.81], [-1.52, 3.19, 45.85], [-1.52, 0.63, 44.96], [-3.3, 4.7, 43.41], [-3.3, 1.66, 43.39], [-1.52, 3.34, 40.33], [-1.52, 0.3, 40.31], [-3.3, 4.37, 38.76], [-3.3, 1.81, 37.86], [-1.52, 4.37, 36.9], [-1.52, 1.81, 36.0], [-3.3, 0.77, 34.45], [-3.3, 2.84, 34.43], [-1.52, 4.52, 31.37], [-1.52, 1.48, 31.35], [-3.3, 0.44, 29.8], [-3.29, 3.0, 28.86], [-1.52, 0.43, 27.91], [-1.51, 2.97, 26.99], [-3.35, 1.92, 25.46], [-3.25, 3.99, 25.33], [-5.08, 2.15, 49.27], [-5.08, 4.23, 49.26], [-6.86, 3.19, 47.7], [-6.86, 0.63, 46.81], [-5.08, 3.19, 45.85], [-5.08, 0.63, 44.96], [-6.86, 4.7, 43.41], [-6.86, 1.66, 43.39], [-5.08, 3.34, 40.33], [-5.08, 0.3, 40.31], [-6.86, 4.37, 38.76], [-6.86, 1.81, 37.86], [-5.08, 4.37, 36.9], [-5.08, 1.81, 36.0], [-6.86, 0.77, 34.45], [-6.86, 2.84, 34.43], [-5.08, 4.52, 31.37], [-5.08, 1.48, 31.35], [-6.86, 0.44, 29.8], [-6.83, 3.01, 28.91], [-5.08, 0.45, 27.92], [-5.09, 3.03, 27.0], [-6.89, 1.93, 25.58], [-6.95, 4.0, 25.4], [-8.64, 2.15, 49.27], [-8.64, 4.23, 49.26], [-10.42, 3.19, 47.7], [-10.42, 0.63, 46.81], [-8.64, 3.19, 45.85], [-8.64, 0.63, 44.96], [-10.42, 4.7, 43.41], [-10.42, 1.66, 43.39], [-8.64, 3.34, 40.33], [-8.64, 0.3, 40.31], [-10.42, 4.37, 38.76], [-10.42, 1.81, 37.86], [-8.64, 4.37, 36.9], [-8.64, 1.81, 36.0], [-10.42, 0.77, 34.45], [-10.42, 2.84, 34.43], [-8.64, 4.52, 31.37], [-8.64, 1.48, 31.35], [-10.42, 0.44, 29.8], [-10.43, 2.99, 28.95], [-8.64, 0.45, 27.96], [-8.65, 3.02, 27.1], [-10.37, 1.99, 25.52], [-10.44, 4.07, 25.59], [-12.2, 2.15, 49.27], [-12.21, 4.23, 49.26], [-13.98, 3.19, 47.7], [-13.98, 0.63, 46.81], [-12.2, 3.19, 45.85], [-12.2, 0.63, 44.96], [-13.98, 4.7, 43.41], [-13.98, 1.66, 43.39], [-12.2, 3.34, 40.33], [-12.2, 0.3, 40.31], [-13.98, 4.37, 38.76], [-13.98, 1.81, 37.86], [-12.2, 4.37, 36.9], [-12.2, 1.81, 36.0], [-13.98, 0.77, 34.45], [-13.98, 2.84, 34.43], [-12.2, 4.52, 31.37], [-12.2, 1.48, 31.35], [-13.98, 0.44, 29.8], [-14.01, 2.98, 28.89], [-12.2, 0.43, 27.95], [-12.19, 2.97, 27.07], [-13.95, 1.97, 25.39], [-13.94, 4.05, 25.53]], "largest_force_eV_per_A": 0.052}, "run_times": ["structure search with the learned potential PET-MAD and D3 (246 atoms): 820 s on 16 vCPUs (AMD EPYC).", "r²SCAN+rVV10 potentials and edges of a bulk crystal in our DFT code, 2 runs (8 to 10 atoms): 7 to 8 s each on 16 vCPUs (AMD EPYC, Intel Xeon).", "HSE06 band edges of a bulk crystal in our DFT code, 2 runs (8 to 10 atoms): 13 to 20 s each on 16 vCPUs (Intel Xeon).", "r²SCAN+rVV10 relaxation of a slab in our DFT code, 3 runs (96 to 246 atoms): 103 to 1,483 s each on 16 vCPUs (AMD EPYC, Intel Xeon).", "r²SCAN+rVV10 single point of a slab in our DFT code, 3 runs (96 to 246 atoms): 57 to 228 s each on 16 vCPUs (AMD EPYC)."]}